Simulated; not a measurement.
{"material": "R-3m NaTlO₂(10-14) on R-3m LiCoO₂(0001)", "family": "junctions of semiconductors and insulators", "design": {"substrate": "LiCoO2", "film": "NaTlO2", "fit": 1}, "method": "One abrupt interface between two stoichiometric slabs in vacuum, at 0 K, with the film strained to the substrate. Indices are on the axes of each space group's standard setting. Each crystal was relaxed beforehand in r²SCAN+rVV10 in VASP. The learned potential PET-MAD ranked its faces and endings, and with D3 chose the arrangement, and but for magnetic metals and some other magnets set the film's thinning and inner displacements and each slab's far face, which DFT holds as they are. r²SCAN+rVV10 in our DFT code (PAW, 480 eV, dipole correction) relaxed up to 6 Å on each side of the interface, and the same atoms of each slab alone, for up to three pairs of endings. The values are those of the pair with the highest work of separation less the cost of its two cuts, which is the potential's less what the bare slabs gain in DFT. Band edges are those of the unstrained bulk crystals in HSE06, plus any spin–orbit shift from r²SCAN in VASP, lined up by the atoms' potentials in each slab's middle, and followed to the interface along any field there.", "check_against_measurements": {"summary": "The valence offsets were compared with published measurements on 103 pairs, whatever face was measured, and the conduction offsets on 40, many of them derived from measured gaps. They were 0.91 and 0.93 eV off (root mean square). Half of the valence offsets were within 0.38 eV, but 19 missed by over 1 eV, and the worst by 3.9 eV. Sorted afterwards, those with a face that is said to be made neutral by a partly filled plane, or with a warning of a field, did no better than predicting no change, and those with a gap of over 6 eV were about 1.2 eV off. The work and the dipole are unchecked. About a fifth of the library was added after this comparison: most of its magnets, ordered alloys and semimetals, every crystal of over 24 atoms, and those with Pr, Nd or a noble gas.", "properties": {"valence offset": {"bar": "missed, with a mean error in a change of 0.92 eV, against a bar of 0.35 and 1.76 for predicting no change", "least_change_taken_as_resolved": "0.95 eV"}, "conduction offset": {"bar": "missed, with a mean error in a change of 0.70 eV, against a bar of 0.35 and 1.42 for predicting no change", "least_change_taken_as_resolved": "0.95 eV"}}}, "known_limit": "Our DFT code often warns that a k-mesh, which is shifted off Γ, lacks the crystal's symmetry. For 107 bulk crystals with that warning, the HSE06 gaps were within 0.1 eV of VASP's. Its effect on the slabs is untested.", "warnings": ["LiCoO₂ is taken to have no magnetic order, and so has no spin here, whether or not r²SCAN would give it a moment.", "Nothing tests how far the two crystals would react in time, or whether this interface could be grown. Other faces, endings or oxygen contents can give very different values."], "caution": "Some of these results are doubtful; see the notes after them.", "substrate": {"formula": "LiCoO2", "space_group": "R-3m", "lattice_lengths_A": [2.803, 2.803, 13.86], "face": "(0001)", "cells_in_the_ending": 2, "outer_planes_before_relaxing": "Li, O₂ at 1.3 Å, Co₂ at 2.3 Å", "on_the_relaxed_bare_face": "each element's outermost atom lies at a depth of 0.0 Å for Li, 0.9 Å for O and 1.9 Å for Co", "hse06_gap_eV": 4.25, "r2scan_rvv10_gap_without_spin_orbit_coupling_eV": 1.92, "spin_orbit_coupling_included": false, "bare_ionisation_energy_eV": 4.05, "bare_electron_affinity_eV": -0.21}, "film": {"formula": "NaTlO2", "space_group": "R-3m", "lattice_lengths_A": [3.357, 3.357, 16.242], "face": "(10-14)", "cells_in_the_ending": 1, "outer_planes_before_relaxing": "NaTlO₂, NaTlO₂ at 2.4 Å", "on_the_relaxed_bare_face": "each element's outermost atom lies at a depth of 0.0 Å for O, 0.0 Å for Na and 0.1 Å for Tl", "note": "The lattice lengths are the unstrained crystal's, and the bare levels the strained film's.", "hse06_gap_eV": 1.83, "r2scan_rvv10_gap_without_spin_orbit_coupling_eV": 1.05, "spin_orbit_coupling_included": true, "bare_ionisation_energy_eV": 6.01, "bare_electron_affinity_eV": 4.18}, "fit": "3 cells of NaTlO₂(10-14) on 10 of LiCoO₂(0001), with [12-3-1] along [5-1-40], in 68.0 Å² and 280 atoms; the film is strained by +2.7% and −1.2% in the plane and −0.2% along its normal", "values": {"valence_offset_eV": -0.3, "conduction_offset_eV": -2.73, "work_of_separation_J_per_m2": 1.18, "shortest_distance_across_A": 1.85, "interface_dipole_eV": 1.66, "alignment": "staggered (type II), with the lower conduction edge in NaTlO₂ and the higher valence edge in LiCoO₂"}, "standard_errors": {"valence_offset_eV": 0.2, "conduction_offset_eV": 0.2, "interface_dipole_eV": 0.2}, "definitions": {"valence_offset_eV": "The film's valence edge less the substrate's.", "conduction_offset_eV": "The film's conduction edge less the substrate's.", "work_of_separation_J_per_m2": "The energy to part the interface into two relaxed slabs, with the film still strained.", "shortest_distance_across_A": "The shortest distance between an atom of the substrate and one of the film.", "interface_dipole_eV": "How far joining raises the film's levels against the substrate's, from where a common vacuum level puts them.", "standard_errors": "Rough allowances for tied endings, a field in a slab, charge in r²SCAN's bands or a semimetal's gap on the k-mesh. They aren't statistical, and leave out the method's own error."}, "search": ["the learned potential PET-MAD, with D3's dispersion, relaxed 32 placings, and has a work of separation of 1.42 J/m² for this one", "LiCoO₂(0001) is made neutral by a partly filled outer plane, and ends, before relaxing and in 2 cells of its face, in Li, O₂ at 1.3 Å, Co₂ at 2.3 Å", "NaTlO₂ ends, before relaxing and in one cell of its face, in NaTlO₂, NaTlO₂ at 2.4 Å"], "other_endings": [], "bonding": "shortest distance across 1.85 Å (O–Li, the film's atom first); contacts within 1.17 times their covalent radii and 0.7 Å of both atoms' shortest: O–Li 7.3 per nm² at 1.85–1.88 Å", "structure": {"cell_A": [[-1.402, -7.283, 0.0], [8.409, -4.855, 0.0], [0.0, 0.0, 56.0]], "symbols": "Li O O Co Co O O Li Li O O Co Co O O Li Li O O Co Co O O Li Li O O Co Co O O Li Li O O Co Co O O Li Li O O Co Co O O Li Li O O Co Co O O Li Li O O Co Co O O Li Li O O Co Co O O Li Li O O Co Co O O Li Li O O Co Co O O Li Li O O Co Co O O Li Li O O Co Co O O Li Li O O Co Co O O Li Li O O Co Co O O Li Li O O Co Co O O Li Li O O Co Co O O Li Li O O Co Co O O Li Li O O Co Co O O Li Li O O Co Co O O Li O Na Tl O O Na Tl O O Na Tl O O Na Tl O O Na Tl O O Na Tl O O Na Tl O O Na Tl O O Na Tl O O Na Tl O O Na Tl O O Na Tl O O Na Tl O O Na Tl O O Na Tl O O Na Tl O O Na Tl O O Na Tl O O Na Tl O O Na Tl O O Na Tl O O Na Tl O O Na Tl O O Na Tl O O Na Tl O O Na Tl O O Na Tl O O Na Tl O O Na Tl O O Na Tl O", "substrate_atoms": 160, "positions_from_the_learned_potential_A": [[4.16, -4.07, 7.42], [5.62, -9.7, 8.37], [4.19, -2.44, 8.3], [4.21, -10.52, 9.32], [2.8, -3.24, 9.37], [4.22, -4.04, 10.37], [4.19, -8.91, 10.35], [4.21, -2.43, 11.66], [2.81, -4.85, 11.67], [2.8, -3.24, 12.97], [5.61, -3.24, 12.97], [4.2, -8.9, 13.99], [4.2, -4.05, 13.99], [2.8, -9.71, 15.01], [2.8, -4.86, 15.01], [4.2, -10.52, 16.3], [2.8, -3.24, 16.3], [4.2, -4.05, 17.59], [4.2, -8.9, 17.59], [2.8, -4.86, 18.61], [2.8, -9.71, 18.61], [4.2, -10.52, 19.63], [2.8, -3.24, 19.63], [4.18, -8.91, 20.95], [4.2, -4.04, 20.98], [2.81, -9.71, 22.25], [5.59, -9.71, 22.21], [2.8, -3.24, 23.27], [4.21, -10.51, 23.26], [4.24, -8.88, 24.25], [4.21, -4.02, 24.29], [2.84, -9.48, 25.35], [2.76, -1.64, 7.42], [4.22, -7.28, 8.37], [1.38, -7.29, 8.3], [2.81, -8.09, 9.32], [1.39, -0.81, 9.37], [1.42, -8.89, 10.37], [2.79, -6.48, 10.35], [1.4, -7.28, 11.66], [1.41, -2.43, 11.67], [1.4, -0.81, 12.97], [2.8, -8.09, 12.97], [2.8, -6.47, 13.99], [1.4, -8.9, 13.99], [1.4, -7.28, 15.01], [1.4, -2.43, 15.01], [2.8, -8.09, 16.3], [0.0, -8.09, 16.3], [2.8, -1.62, 17.59], [2.8, -6.47, 17.59], [1.4, -2.43, 18.61], [1.4, -7.28, 18.61], [2.8, -8.09, 19.63], [0.0, -8.09, 19.63], [2.79, -6.46, 20.97], [2.8, -1.62, 20.98], [1.4, -7.27, 22.26], [4.17, -7.26, 22.23], [0.0, -8.08, 23.27], [2.8, -8.07, 23.28], [2.8, -6.47, 24.24], [2.78, -1.63, 24.3], [1.23, -2.57, 25.38], [-0.04, -6.5, 7.42], [2.82, -4.85, 8.37], [-0.02, -4.87, 8.3], [1.41, -5.66, 9.32], [7.0, -10.52, 9.37], [0.01, -6.47, 10.37], [1.39, -4.06, 10.35], [0.0, -4.86, 11.66], [-1.4, -7.28, 11.67], [7.01, -10.52, 12.97], [1.4, -5.66, 12.97], [1.4, -4.05, 13.99], [0.0, -6.47, 13.99], [0.0, -4.86, 15.01], [-1.4, -7.28, 15.01], [1.4, -5.66, 16.3], [7.01, -10.52, 16.3], [-0.0, -6.47, 17.59], [1.4, -4.05, 17.59], [-1.4, -7.28, 18.61], [0.0, -4.86, 18.61], [1.4, -5.66, 19.63], [7.01, -10.52, 19.63], [1.4, -4.04, 20.97], [-0.0, -6.47, 20.97], [-0.01, -4.85, 22.24], [2.8, -4.86, 22.26], [7.0, -10.51, 23.25], [1.4, -5.66, 23.31], [1.38, -4.03, 24.25], [-0.02, -6.46, 24.25], [7.04, -11.91, 25.36], [6.96, -8.93, 7.42], [1.41, -2.42, 8.37], [6.99, -7.29, 8.3], [0.01, -3.23, 9.32], [5.6, -8.1, 9.37], [7.02, -8.89, 10.37], [-0.02, -1.63, 10.35], [7.01, -7.28, 11.66], [5.61, -9.71, 11.67], [5.61, -8.09, 12.97], [-0.0, -3.24, 12.97], [0.0, -1.62, 13.99], [7.01, -8.9, 13.99], [7.01, -7.28, 15.01], [5.61, -9.71, 15.01], [0.0, -3.24, 16.3], [5.61, -8.09, 16.3], [7.01, -8.9, 17.59], [-0.0, -1.62, 17.59], [5.61, -9.71, 18.61], [7.01, -7.28, 18.61], [0.0, -3.24, 19.63], [5.61, -8.09, 19.63], [0.0, -1.62, 20.96], [7.01, -8.9, 20.95], [7.0, -7.27, 22.21], [1.41, -2.43, 22.24], [5.6, -8.09, 23.19], [-0.01, -3.24, 23.26], [-0.0, -1.6, 24.29], [6.99, -8.89, 24.19], [5.84, -8.19, 25.45], [5.56, -6.5, 7.42], [-1.39, -7.28, 8.37], [5.59, -4.87, 8.3], [7.02, -5.66, 9.32], [4.2, -5.67, 9.37], [5.62, -6.47, 10.37], [6.99, -4.06, 10.35], [5.61, -4.86, 11.66], [4.21, -7.28, 11.67], [4.2, -5.66, 12.97], [7.01, -5.66, 12.97], [5.61, -11.33, 13.99], [5.61, -6.47, 13.99], [5.61, -4.86, 15.01], [4.2, -7.28, 15.01], [7.01, -5.66, 16.3], [4.2, -5.66, 16.3], [5.61, -6.47, 17.59], [7.01, -4.05, 17.59], [4.2, -7.28, 18.61], [5.61, -4.86, 18.61], [7.01, -5.66, 19.63], [4.2, -5.66, 19.63], [7.0, -4.05, 20.96], [5.6, -6.46, 20.95], [5.61, -4.86, 22.24], [0.0, -0.01, 22.24], [4.18, -5.67, 23.28], [7.0, -5.68, 23.26], [6.99, -4.07, 24.27], [5.61, -6.52, 24.25], [5.42, -5.01, 25.34], [3.94, -7.14, 48.58], [5.18, -4.98, 48.55], [2.79, -8.93, 48.49], [3.14, -3.54, 48.48], [2.89, -9.11, 46.17], [4.0, -6.99, 46.13], [3.08, -3.74, 46.16], [5.15, -4.85, 46.11], [3.12, -3.87, 43.86], [2.85, -9.02, 43.8], [5.18, -4.98, 43.8], [3.98, -6.9, 43.74], [5.23, -5.11, 41.5], [3.09, -3.79, 41.44], [4.02, -7.03, 41.44], [2.82, -8.95, 41.38], [4.07, -7.16, 39.14], [5.2, -5.03, 39.08], [2.86, -9.08, 39.08], [3.06, -3.71, 39.02], [2.91, -9.21, 36.78], [4.04, -7.08, 36.72], [3.1, -3.85, 36.72], [5.17, -4.95, 36.66], [3.15, -3.98, 34.42], [2.88, -9.13, 34.36], [5.21, -5.09, 34.36], [4.01, -7.0, 34.3], [5.26, -5.22, 32.06], [3.12, -3.9, 32.0], [4.05, -7.14, 32.0], [2.85, -9.05, 31.95], [0.83, -8.1, 29.64], [5.24, -5.15, 29.68], [2.88, -9.19, 29.67], [3.1, -3.81, 29.59], [2.87, -9.43, 27.21], [0.88, -7.88, 27.26], [5.04, -10.48, 27.37], [5.27, -5.05, 27.19], [7.21, -6.34, 48.58], [7.05, -11.45, 48.55], [6.06, -8.12, 48.49], [5.01, -10.02, 48.48], [6.16, -8.3, 46.17], [7.27, -6.18, 46.13], [4.95, -10.21, 46.16], [7.02, -11.32, 46.11], [4.99, -10.34, 43.86], [6.12, -8.22, 43.8], [7.05, -11.45, 43.8], [7.25, -6.09, 43.74], [7.1, -11.58, 41.5], [4.96, -10.27, 41.44], [7.29, -6.22, 41.44], [6.09, -8.14, 41.38], [7.34, -6.35, 39.14], [7.07, -11.51, 39.08], [6.13, -8.27, 39.08], [4.93, -10.19, 39.02], [6.18, -8.4, 36.78], [7.31, -6.27, 36.72], [4.97, -10.32, 36.72], [7.04, -11.43, 36.66], [5.02, -10.45, 34.42], [6.15, -8.32, 34.36], [7.08, -11.56, 34.36], [7.28, -6.19, 34.3], [-1.28, -6.84, 32.06], [4.99, -10.37, 32.0], [7.32, -6.33, 32.0], [6.12, -8.24, 31.95], [4.09, -7.3, 29.64], [-1.28, -6.75, 29.67], [6.16, -8.37, 29.67], [4.95, -10.3, 29.59], [6.12, -8.54, 27.25], [3.93, -7.12, 27.27], [-0.09, -4.81, 27.22], [7.09, -11.5, 27.18], [0.67, -7.95, 48.58], [1.91, -5.79, 48.55], [0.92, -2.45, 48.49], [-0.13, -4.35, 48.48], [1.02, -2.64, 46.17], [0.73, -7.8, 46.13], [-0.19, -4.54, 46.16], [1.88, -5.66, 46.11], [-0.15, -4.68, 43.86], [0.98, -2.55, 43.8], [1.91, -5.79, 43.8], [0.71, -7.71, 43.74], [1.96, -5.92, 41.5], [-0.18, -4.6, 41.44], [0.75, -7.84, 41.44], [0.95, -2.47, 41.38], [0.8, -7.97, 39.14], [1.93, -5.84, 39.08], [0.99, -2.61, 39.08], [-0.21, -4.52, 39.02], [1.04, -2.74, 36.78], [0.77, -7.89, 36.72], [-0.17, -4.66, 36.72], [1.9, -5.76, 36.66], [-0.12, -4.79, 34.42], [1.01, -2.66, 34.36], [1.94, -5.9, 34.36], [0.74, -7.81, 34.3], [1.99, -6.03, 32.06], [-0.15, -4.71, 32.0], [0.78, -7.95, 32.0], [0.98, -2.58, 31.95], [7.37, -6.46, 29.67], [1.94, -5.93, 29.72], [1.02, -2.71, 29.65], [-0.21, -4.6, 29.53], [1.02, -2.86, 27.22], [7.34, -6.39, 27.38], [3.14, -4.06, 27.32], [1.93, -5.81, 27.38]], "relaxed_positions_A": [[4.16, -4.07, 7.42], [5.62, -9.7, 8.37], [4.19, -2.44, 8.3], [4.21, -10.52, 9.32], [2.8, -3.24, 9.37], [4.22, -4.04, 10.37], [4.19, -8.91, 10.35], [4.21, -2.43, 11.66], [2.81, -4.85, 11.67], [2.8, -3.24, 12.97], [5.61, -3.24, 12.97], [4.2, -8.9, 13.99], [4.2, -4.05, 13.99], [2.8, -9.71, 15.01], [2.8, -4.86, 15.01], [4.2, -10.52, 16.3], [2.8, -3.24, 16.3], [4.2, -4.05, 17.59], [4.2, -8.9, 17.59], [2.8, -4.86, 18.61], [2.8, -9.71, 18.61], [4.2, -10.52, 19.63], [2.8, -3.24, 19.63], [4.19, -8.91, 20.93], [4.2, -4.04, 20.95], [2.8, -9.71, 22.25], [5.6, -9.72, 22.2], [2.79, -3.23, 23.27], [4.21, -10.51, 23.26], [4.25, -8.88, 24.26], [4.2, -4.02, 24.3], [2.85, -9.53, 25.29], [2.76, -1.64, 7.42], [4.22, -7.28, 8.37], [1.38, -7.29, 8.3], [2.81, -8.09, 9.32], [1.39, -0.81, 9.37], [1.42, -8.89, 10.37], [2.79, -6.48, 10.35], [1.4, -7.28, 11.66], [1.41, -2.43, 11.67], [1.4, -0.81, 12.97], [2.8, -8.09, 12.97], [2.8, -6.47, 13.99], [1.4, -8.9, 13.99], [1.4, -7.28, 15.01], [1.4, -2.43, 15.01], [2.8, -8.09, 16.3], [0.0, -8.09, 16.3], [2.8, -1.62, 17.59], [2.8, -6.47, 17.59], [1.4, -2.43, 18.61], [1.4, -7.28, 18.61], [2.8, -8.09, 19.63], [0.0, -8.09, 19.63], [2.79, -6.47, 20.94], [2.8, -1.62, 20.95], [1.4, -7.27, 22.26], [4.18, -7.26, 22.23], [0.0, -8.07, 23.27], [2.8, -8.06, 23.28], [2.81, -6.47, 24.24], [2.78, -1.62, 24.3], [1.27, -2.53, 25.32], [-0.04, -6.5, 7.42], [2.82, -4.85, 8.37], [-0.02, -4.87, 8.3], [1.41, -5.66, 9.32], [7.0, -10.52, 9.37], [0.01, -6.47, 10.37], [1.39, -4.06, 10.35], [0.0, -4.86, 11.66], [-1.4, -7.28, 11.67], [7.01, -10.52, 12.97], [1.4, -5.66, 12.97], [1.4, -4.05, 13.99], [0.0, -6.47, 13.99], [0.0, -4.86, 15.01], [-1.4, -7.28, 15.01], [1.4, -5.66, 16.3], [7.01, -10.52, 16.3], [0.0, -6.47, 17.59], [1.4, -4.05, 17.59], [-1.4, -7.28, 18.61], [0.0, -4.86, 18.61], [1.4, -5.66, 19.63], [7.01, -10.52, 19.63], [1.4, -4.04, 20.95], [0.0, -6.47, 20.95], [-0.01, -4.85, 22.24], [2.8, -4.85, 22.26], [7.0, -10.51, 23.26], [1.4, -5.66, 23.31], [1.38, -4.04, 24.25], [-0.01, -6.45, 24.25], [7.04, -11.97, 25.3], [6.96, -8.93, 7.42], [1.41, -2.42, 8.37], [6.99, -7.29, 8.3], [0.01, -3.23, 9.32], [5.6, -8.1, 9.37], [7.02, -8.89, 10.37], [-0.02, -1.63, 10.35], [7.01, -7.28, 11.66], [5.61, -9.71, 11.67], [5.61, -8.09, 12.97], [0.0, -3.24, 12.97], [0.0, -1.62, 13.99], [7.01, -8.9, 13.99], [7.01, -7.28, 15.01], [5.61, -9.71, 15.01], [0.0, -3.24, 16.3], [5.61, -8.09, 16.3], [7.01, -8.9, 17.59], [0.0, -1.62, 17.59], [5.61, -9.71, 18.61], [7.01, -7.28, 18.61], [0.0, -3.24, 19.63], [5.61, -8.09, 19.63], [0.0, -1.61, 20.94], [7.01, -8.9, 20.92], [7.01, -7.27, 22.2], [1.41, -2.42, 22.24], [5.6, -8.09, 23.18], [-0.01, -3.23, 23.26], [-0.01, -1.59, 24.29], [7.0, -8.89, 24.2], [5.8, -8.18, 25.41], [5.56, -6.5, 7.42], [-1.39, -7.28, 8.37], [5.59, -4.87, 8.3], [7.02, -5.66, 9.32], [4.2, -5.67, 9.37], [5.62, -6.47, 10.37], [6.99, -4.06, 10.35], [5.61, -4.86, 11.66], [4.21, -7.28, 11.67], [4.2, -5.66, 12.97], [7.01, -5.66, 12.97], [5.61, -11.33, 13.99], [5.61, -6.47, 13.99], [5.61, -4.86, 15.01], [4.2, -7.28, 15.01], [7.01, -5.66, 16.3], [4.2, -5.66, 16.3], [5.61, -6.47, 17.59], [7.01, -4.05, 17.59], [4.2, -7.28, 18.61], [5.61, -4.86, 18.61], [7.01, -5.66, 19.63], [4.2, -5.66, 19.63], [7.0, -4.05, 20.94], [5.6, -6.46, 20.93], [5.6, -4.85, 22.24], [-0.0, 0.0, 22.24], [4.18, -5.67, 23.28], [7.0, -5.67, 23.25], [6.98, -4.06, 24.28], [5.61, -6.52, 24.25], [5.47, -4.99, 25.28], [3.95, -7.17, 48.47], [5.19, -5.0, 48.45], [2.8, -8.95, 48.38], [3.15, -3.57, 48.38], [2.9, -9.14, 46.07], [4.01, -7.02, 46.03], [3.09, -3.76, 46.05], [5.16, -4.88, 46.01], [3.13, -3.9, 43.75], [2.86, -9.05, 43.7], [5.19, -5.01, 43.69], [3.99, -6.92, 43.64], [5.24, -5.14, 41.39], [3.1, -3.82, 41.34], [4.03, -7.05, 41.33], [2.83, -8.97, 41.28], [4.08, -7.19, 39.04], [5.21, -5.06, 38.98], [2.87, -9.1, 38.98], [3.07, -3.74, 38.92], [2.92, -9.24, 36.68], [4.05, -7.11, 36.62], [3.11, -3.87, 36.62], [5.18, -4.98, 36.56], [3.16, -4.0, 34.32], [2.89, -9.16, 34.26], [5.22, -5.11, 34.26], [4.02, -7.03, 34.2], [5.27, -5.24, 31.96], [3.13, -3.92, 31.9], [4.06, -7.16, 31.9], [2.86, -9.08, 31.84], [0.83, -8.12, 29.57], [5.24, -5.17, 29.57], [2.89, -9.21, 29.55], [3.11, -3.82, 29.5], [2.87, -9.46, 27.16], [0.89, -7.89, 27.13], [5.07, -10.49, 27.26], [5.3, -5.05, 27.13], [7.22, -6.36, 48.47], [7.05, -11.48, 48.45], [6.07, -8.14, 48.38], [5.02, -10.04, 48.38], [6.17, -8.33, 46.07], [7.28, -6.21, 46.03], [4.95, -10.23, 46.05], [7.03, -11.35, 46.01], [5.0, -10.37, 43.75], [6.13, -8.24, 43.7], [7.06, -11.48, 43.69], [7.26, -6.11, 43.64], [7.11, -11.61, 41.39], [4.97, -10.29, 41.34], [7.3, -6.25, 41.33], [6.1, -8.16, 41.28], [7.35, -6.38, 39.04], [7.08, -11.53, 38.98], [6.14, -8.3, 38.98], [4.94, -10.21, 38.92], [6.19, -8.43, 36.68], [7.32, -6.3, 36.62], [4.98, -10.34, 36.62], [7.05, -11.45, 36.56], [5.03, -10.48, 34.32], [6.16, -8.35, 34.26], [7.09, -11.59, 34.26], [7.29, -6.22, 34.2], [-1.27, -6.86, 31.96], [5.0, -10.4, 31.9], [7.33, -6.35, 31.9], [6.13, -8.27, 31.84], [4.09, -7.31, 29.56], [-1.26, -6.76, 29.54], [6.18, -8.39, 29.55], [4.96, -10.3, 29.51], [6.11, -8.55, 27.2], [3.9, -7.12, 27.08], [-0.07, -4.82, 27.0], [7.12, -11.51, 27.12], [0.68, -7.98, 48.47], [1.92, -5.81, 48.45], [0.93, -2.48, 48.38], [-0.12, -4.38, 48.38], [1.03, -2.66, 46.07], [0.74, -7.82, 46.03], [-0.18, -4.57, 46.05], [1.89, -5.69, 46.01], [-0.14, -4.7, 43.75], [0.99, -2.58, 43.7], [1.92, -5.81, 43.69], [0.72, -7.73, 43.64], [1.97, -5.95, 41.39], [-0.17, -4.63, 41.34], [0.76, -7.86, 41.33], [0.96, -2.5, 41.28], [0.81, -7.99, 39.04], [1.94, -5.87, 38.98], [1.0, -2.63, 38.98], [-0.2, -4.55, 38.92], [1.05, -2.76, 36.68], [0.78, -7.92, 36.62], [-0.16, -4.68, 36.62], [1.91, -5.79, 36.56], [-0.11, -4.81, 34.32], [1.02, -2.68, 34.26], [1.95, -5.92, 34.26], [0.75, -7.84, 34.2], [2.0, -6.05, 31.96], [-0.14, -4.73, 31.9], [0.79, -7.97, 31.9], [0.99, -2.61, 31.84], [7.37, -6.47, 29.59], [1.93, -5.94, 29.6], [1.03, -2.74, 29.52], [-0.2, -4.6, 29.42], [1.02, -2.87, 27.15], [7.35, -6.41, 27.26], [3.16, -4.09, 27.2], [1.94, -5.81, 27.28]], "largest_force_eV_per_A": 0.053}, "notes_on_the_results": {"warnings": ["LiCoO₂'s bare levels, and so the dipole, are those of its partly filled plane, and may be far from a real surface's. So may the line-up, where the crystals hardly bond.", "The slab of NaTlO₂ carries a field, by which its levels are put 0.14 eV lower at the interface than in its middle. The values are less sure for that.", "In r²SCAN's narrower gaps the two crystals' bands overlap, so charge that passes between them may make the offsets too small.", "The joined cell has rearranged, moving an atom of Li in LiCoO₂ by 3.0 Å, and another search could end elsewhere."]}, "run_times": ["structure search with the learned potential PET-MAD and D3 (280 atoms): 838 s on 16 vCPUs (AMD EPYC).", "r²SCAN+rVV10 potentials and edges of a bulk crystal in our DFT code, 2 runs (4 atoms): 6 to 12 s each on 16 vCPUs (AMD EPYC).", "HSE06 band edges of a bulk crystal in our DFT code, 2 runs (4 atoms): 6 to 7 s each on 16 vCPUs (AMD EPYC).", "r²SCAN+rVV10 relaxation of a slab in our DFT code, 3 runs (120 to 280 atoms): 69 to 658 s each on 16 vCPUs (AMD EPYC, Intel Xeon).", "r²SCAN+rVV10 single point of a slab in our DFT code, 3 runs (120 to 280 atoms): 40 to 321 s each on 16 vCPUs (AMD EPYC, Intel Xeon)."]}